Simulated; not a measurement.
{"series": "Local modes of N on a site of O paired with another defect, in θ-Al₂O₃", "what_changes": "the partner, with the pair's charge", "about": "These values are gathered from the members' own records, and the series may have further members that aren't given here. A pair of members is compared in the methods that have both. The methods disagree on it if two put it in opposite orders, each by more than any stated margin, and it's otherwise too close to tell if one is within that margin. Signs are counted likewise. A percentage is null where the mean size is within the margin. Agreement between methods doesn't show that they're right.", "quantities": [{"quantity": "the harmonic wavenumber of the highest local vibrational mode of the defect's light atoms and their neighbours, in cm⁻¹", "methods_and_checks": ["Plane-wave PAW DFT in VASP, by finite displacements, in cells of 64 to 224 sites. Each method relaxes the defect itself, on one fixed lattice. A mode counts as local only outside the host's phonon bands, so a defect with none may still vibrate faster than one whose mode lies in a gap between them. Another method's value is for the mode that is highest in r²SCAN, though it may not be that method's own highest. It's r²SCAN's value times their ratio, which may be from a smaller cell or fewer k-points. A small v is a vacancy. For modes of heavier atoms, r²SCAN passed a check against 45 measured lines in semiconductors, with none in an oxide. It found no mode for one. Its harmonic values of the rest were 2.0% off on average and 9% at worst, and its changes between defects in one host were 8% off, with the right sign in 269 of the 270 that were over 3%. HSE06 was about 2% off, and PBEsol and RPBE 3 to 4% too low."], "members": [{"member": "N_O–v_Al(+3)", "note": "In r²SCAN it lies 19% above the host's phonon bands. The light atom with the largest share is N (71%), which is nearest to O at 1.33 Å and O at 1.33 Å. Its name may not fit its structure.", "r²SCAN": 1136.0, "HSE06": 1231.0, "PBEsol": 1127.0, "RPBE": 1086.0}, {"member": "N_O–v_Al(+4)", "note": "In r²SCAN it lies 50% above the host's phonon bands. The light atom with the largest share is N (71%), which is nearest to O at 1.25 Å and O at 1.25 Å. Its form may be metastable in r²SCAN. Its name may not fit its structure.", "r²SCAN": 1430.0, "HSE06": 1513.0, "PBEsol": 1407.0, "RPBE": 1370.0}, {"member": "N_O–v_Al(0)", "note": "In r²SCAN it lies 43% above the host's phonon bands. The light atom with the largest share is N (54%), which is nearest to O at 1.28 Å.", "r²SCAN": 1363.0, "HSE06": 1453.0, "RPBE": 1324.0}, {"member": "N_O–N_O(+2)", "note": "In r²SCAN it lies 57% above the host's phonon bands. The light atom with the largest share is N (50%), which is nearest to N at 1.27 Å and Al at 1.93 Å.", "r²SCAN": 1502.0, "HSE06": 1601.0, "PBEsol": 1489.0, "RPBE": 1464.0}, {"member": "Mg_Al–N_O(+1)", "note": "In r²SCAN it lies 7% above the host's phonon bands. The light atom with the largest share is N (55%), which is nearest to O at 1.40 Å and Al at 1.90 Å.", "r²SCAN": 1022.0, "HSE06": 1120.0, "PBEsol": 1045.0, "RPBE": 999.0}, {"member": "N_O–Si_Al(+1)", "note": "In r²SCAN no such mode was found."}, {"member": "N_O–Si_Al(0)", "note": "In r²SCAN it lies 8% above the host's phonon bands. The light atom with the largest share is N (62%), which is nearest to Si at 1.67 Å and Al at 1.93 Å.", "r²SCAN": 1030.0, "HSE06": 1031.0, "PBEsol": 1015.0, "RPBE": 1024.0}, {"member": "Ga_Al–N_O(-1)", "note": "In r²SCAN no such mode was found."}], "agreement": {"margin": 10.0, "all methods": {"on_each_member's_sign": {"agree": 6, "disagree": 0}, "on_each_pair's_order": {"agree": 14, "disagree": 1}}, "HSE06 against r²SCAN": {"on_each_member's_sign": {"agree": 6, "disagree": 0}, "on_each_pair's_order": {"agree": 14, "disagree": 0, "too_close_to_tell": 1}, "mean_difference": 77.7, "mean_absolute_difference_as_percent_of_the_mean_size": 6.2, "mean_absolute_difference_in_changes_between_members_as_percent_of_their_mean_size": 14.1}, "RPBE against r²SCAN": {"on_each_member's_sign": {"agree": 6, "disagree": 0}, "on_each_pair's_order": {"agree": 14, "disagree": 0, "too_close_to_tell": 1}, "mean_difference": -36.0, "mean_absolute_difference_as_percent_of_the_mean_size": 2.9, "mean_absolute_difference_in_changes_between_members_as_percent_of_their_mean_size": 9.2}, "PBEsol against r²SCAN": {"on_each_member's_sign": {"agree": 5, "disagree": 0}, "on_each_pair's_order": {"agree": 9, "disagree": 0, "too_close_to_tell": 1}, "mean_difference": -7.4, "mean_absolute_difference_as_percent_of_the_mean_size": 1.4, "mean_absolute_difference_in_changes_between_members_as_percent_of_their_mean_size": 7.2}}}]}